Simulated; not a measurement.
{"formula": "V2ReSi", "space_group": "Ama2", "property": "orbital make-up of the electronic states", "method": {"name": "r²SCAN, with Löwdin's projections of the states", "program": "our DFT code", "known_error": "In our tests on 61 crystals, our DFT code and VASP agreed within 0.05 eV on a centre and 1 point on a share nine times in ten, but another choice of orbitals often changes a share by 10 to 60% of itself, and typically moves a centre by 0.1 eV, or by 0.3 for an early metal's d and 0.7 for a metal's p."}, "notes": ["Our DFT code projects the states on free atoms' orbitals, made orthogonal by Löwdin's method, and our own script averages over energy, so counts and shares are approximate.", "A shell's centre is the mean energy of the middle 80% of its filled states, over all its element's atoms, and its marks are the means around their 10% and 90% points. Its count includes its share of the bonds, so a formally empty shell has one too.", "Energies are from the Fermi level, and states are counted down to −12 eV, or −17 for V 3d and Si 3p. A shell may have gaps between its marks, so its centre is a mean and needn't be a level. Weight in a distant band can pull a mark far out, and the centre too.", "Densities of states are of both spins, and are converged to about 5%, except beside narrow peaks and in dips. Those at the Fermi level are averaged over about 0.1 eV, so beside a steep edge they take in its tail.", "The rest of the states lies in shells that aren't named, such as most elements' outer s, or in no orbital, as between the atoms. Most metals' empty p shells aren't projected on, so their neighbours' counts and shares take in part of that weight.", "These states are calculated without spin–orbit coupling, which would split Re 5d."], "structure": {"cell": {"a": 4.639, "b": 6.704, "c": 6.688}, "sites": [["V", "4a", 0, 0, 0], ["V", "4b", 0.25, 0.1248, 0.3757], ["Re", "4b", 0.25, 0.3736, 0.1259], ["Si", "4b", 0.25, 0.2561, 0.7501]], "relaxed_in": "r²SCAN", "starting_structure": "a guess, made by putting other elements into another crystal's structure, and relaxing or resizing it with learned potentials"}, "values": {"filled_shells": {"V 3d": {"electrons_per_atom": 4.0, "centre_eV": -2.2, "lower_mark_eV": -4.9, "upper_mark_eV": -0.6}, "Re 5d": {"electrons_per_atom": 6.1, "centre_eV": -3.38, "lower_mark_eV": -5.9, "upper_mark_eV": -1.3}, "Si 3p": {"electrons_per_atom": 3.1, "centre_eV": -4.45, "lower_mark_eV": -6.5, "upper_mark_eV": -1.8}}, "states_at_the_fermi_level_per_eV_per_atom": 0.5, "mean_states_per_eV_per_atom_in_ranges_from_the_fermi_level": {"−1.5 to 0 eV": 0.78, "−0.3 to 0 eV": 0.45, "0 to 0.3 eV": 0.55, "0 to 1.5 eV": 0.66}, "shares_at_the_fermi_level_percent": {"V 3d": 70, "Re 5d": 20, "Si 3p": 4, "the rest": 6}, "states_at_the_fermi_level_per_eV_per_atom_of_its_element": {"V 3d": 0.71, "Re 5d": 0.39, "Si 3p": 0.086}}, "ground_state": {"method": "r²SCAN", "program": "our DFT code", "energy_above_hull_meV_per_atom": 0, "magnetic_order": "none"}, "notes_on_the_results": {"notes": ["Within 1.5 eV of the Fermi level the density of states, per eV and atom and averaged over about 0.1 eV, is highest (1.41) at −1.30 eV. It stays above half of that from −1.98 to −0.73 eV, which reaches beyond those 1.5 eV. Within 1.5 eV of the Fermi level it is lowest (0.31) at −0.50 eV."]}, "run_times": {"this_property": ["Our DFT code, r²SCAN single point with density of states (8 atoms, 8×8×8 k-mesh, 14×14×14 k-mesh for the density of states): 43 s on 16 vCPUs (Intel Xeon)."]}}